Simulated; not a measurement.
{"series": "Local modes of Be_Si(-1) across hosts", "what_changes": "the host", "about": "These values are gathered from the members' own records, and the series may have further members that aren't given here. A pair of members is compared in the methods that have both. The methods disagree on it if two put it in opposite orders, each by more than any stated margin, and it's otherwise too close to tell if one is within that margin. Signs are counted likewise. A percentage is null where the mean size is within the margin. Agreement between methods doesn't show that they're right.", "quantities": [{"quantity": "the harmonic wavenumber of the highest local vibrational mode of the defect's light atoms and their neighbours, in cm⁻¹", "methods_and_checks": ["Plane-wave PAW DFT in VASP, by finite displacements, in cells of 64 to 224 sites. Each method relaxes the defect itself, on one fixed lattice. A mode counts as local only outside the host's phonon bands, so a defect with none may still vibrate faster than one whose mode lies in a gap between them. Another method's value is for the mode that is highest in r²SCAN, though it may not be that method's own highest. It's r²SCAN's value times their ratio, which may be from a smaller cell or fewer k-points. A small v is a vacancy. For modes of heavier atoms, r²SCAN passed a check against 45 measured lines in semiconductors, with none in an oxide. It found no mode for one. Its harmonic values of the rest were 2.0% off on average and 9% at worst, and its changes between defects in one host were 8% off, with the right sign in 269 of the 270 that were over 3%. HSE06 was about 2% off, and PBEsol and RPBE 3 to 4% too low."], "members": [{"member": "4H-SiC", "note": "In r²SCAN it lies in the gap between the host's phonon bands, from 627 to 740 cm⁻¹. The light atom with the largest share is Be (31%), which is nearest to C at 1.83 Å and C at 1.83 Å.", "r²SCAN": 710.0, "HSE06": 728.0}, {"member": "silicon", "note": "In r²SCAN it lies 14% above the host's phonon bands. The light atom with the largest share is Be (78%), which is nearest to Si at 2.20 Å and Si at 2.22 Å. A small gap between its levels may soften it.", "r²SCAN": 589.0, "HSE06": 600.0, "PBEsol": 593.0, "RPBE": 600.0}], "agreement": {"margin": 10.0, "all methods": {"on_each_member's_sign": {"agree": 2, "disagree": 0}, "on_each_pair's_order": {"agree": 1, "disagree": 0}}, "HSE06 against r²SCAN": {"on_each_member's_sign": {"agree": 2, "disagree": 0}, "on_each_pair's_order": {"agree": 1, "disagree": 0}, "mean_difference": 14.5, "mean_absolute_difference_as_percent_of_the_mean_size": 2.2, "mean_absolute_difference_in_changes_between_members_as_percent_of_their_mean_size": 5.8}}}]}